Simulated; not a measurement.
{"property": "segregation of a dopant, solute or vacancy to a planar fault", "host": "GaP", "host_structure": "zinc-blende", "fault": "intrinsic stacking fault on (1 1 1)", "guest": "Bi on a site of P, neutral", "series": ["Guests on sites of P at the intrinsic stacking fault on (1 1 1) in zinc-blende GaP"], "definition": "A segregation energy is that of the cell with the guest at a site, less that with it at the reference, 12.2 Å from the fault's middle. A negative one means that the fault binds the guest. The record is for this charge alone, which needn't be the stable one.", "method": "r²SCAN in VASP 6.6.1, with plane waves and PAW, in a fixed periodic cell of 192 sites, in which the faults lie 25 Å apart and the guest 13.4 Å from its images. The learned potential PET-MAD, which knows no charge, relaxed 24 starts, with the guest or its neighbours pushed off each site. r²SCAN relaxed every atom, from each ideal site, shaken and without symmetry. It took the PAW files P, Ga and Bi_d, and our own optimiser moved the atoms. Any Bader charges are critic2's, on VASP's grid, and any moments are within the PAW spheres. The plane waves had a cutoff of 350 eV, with Gaussian smearing of 0.01 eV, and energies are taken to zero width. The k-mesh was 2×2×1, shifted off Γ. Each final structure was run with and without spin, unless it had closed shells and a gap of over 0.4 eV, and the lower state kept. HSE06 and PBEsol repeated the main sites as single points on r²SCAN's structures, at 350 and 350 eV. The structures were scaled by 1.001 for PBEsol, which brings the pure host to that functional's own volume. HSE06 began from r²SCAN's spin, at the one k-point (¼, ¼, ¼) and with a coarser grid for the orbitals, and its energies add r²SCAN's change from those to its own mesh and grid. There is no spin–orbit coupling, and no vibration or temperature. Neighbours are listed out to 2.89 Å, or to 1.22 times the nearest one's distance if that is more. The clean fault's and the perfect crystal's values are from smaller cells, with their own meshes and cutoffs.", "known_errors": "No segregation energy has been checked against a measurement. Wider or longer cells moved ten guests' energies by 0.003 eV (3%) on average, and at most by 0.019. A search with about three times the starts, and harder shakes, changed one of 32 cases drawn at random by over 0.01 eV: an interstitial H, by 0.08. None of those guests had a lone pair. Any checks and tests that are quoted were made in another program, our DFT code, on like cells. On 33 cases in semiconductors, the two programs' segregation energies differed on average by 0.005 eV (2%) in r²SCAN and 0.004 (2%) in HSE06, and at most by 0.04 of 1.5 eV.", "segregation_energy_on_the_site_nearest_the_fault's_middle_eV": {"r2SCAN": -0.055, "HSE06": -0.047, "PBEsol": -0.048}, "agreement": "The methods agree on the sign. They span 0.008, or 16% of their mean size.", "sites": [{"height_ang": -0.4, "segregation_energy_eV": {"r2SCAN": -0.055, "HSE06": -0.047, "PBEsol": -0.048}, "r2SCAN": {"without_the_guest": {"stacking": "hexagonal", "neighbours_ang": "3 Ga at 2.369, 1 Ga at 2.377"}, "neighbours_ang": "3 Ga at 2.609, 1 Ga at 2.613", "move_off_the_site_ang": 0.02, "bader_charge_e": -0.4, "gap_on_a_mesh_that_misses_the_band_edges_eV": 1.95}}, {"height_ang": 2.78, "segregation_energy_eV": {"r2SCAN": -0.044, "HSE06": -0.039, "PBEsol": -0.039}, "r2SCAN": {"without_the_guest": {"stacking": "hexagonal", "neighbours_ang": "3 Ga at 2.368, 1 Ga at 2.377"}, "neighbours_ang": "3 Ga at 2.604, 1 Ga at 2.613", "move_off_the_site_ang": 0.0, "bader_charge_e": -0.4, "gap_on_a_mesh_that_misses_the_band_edges_eV": 1.96}}, {"height_ang": -3.57, "segregation_energy_eV": {"r2SCAN": -0.009}, "r2SCAN": {"without_the_guest": {"stacking": "cubic", "neighbours_ang": "4 Ga at 2.368"}, "neighbours_ang": "4 Ga at 2.605", "move_off_the_site_ang": 0.02, "bader_charge_e": -0.4, "gap_on_a_mesh_that_misses_the_band_edges_eV": 1.95}}, {"height_ang": 5.93, "segregation_energy_eV": {"r2SCAN": 0.0}, "r2SCAN": {"without_the_guest": {"stacking": "cubic", "neighbours_ang": "4 Ga at 2.367"}, "neighbours_ang": "3 Ga at 2.602, 1 Ga at 2.606", "move_off_the_site_ang": 0.0, "bader_charge_e": -0.4, "gap_on_a_mesh_that_misses_the_band_edges_eV": 1.98}}, {"height_ang": -9.88, "segregation_energy_eV": {"r2SCAN": 0.0}, "r2SCAN": {"without_the_guest": {"stacking": "cubic", "neighbours_ang": "4 Ga at 2.367"}, "neighbours_ang": "4 Ga at 2.603", "move_off_the_site_ang": 0.0, "bader_charge_e": -0.4, "gap_on_a_mesh_that_misses_the_band_edges_eV": 2.0}}, {"height_ang": 12.24, "role": "the reference", "stands_at_eV": 0.0, "r2SCAN": {"without_the_guest": {"stacking": "cubic", "neighbours_ang": "4 Ga at 2.367"}, "neighbours_ang": "4 Ga at 2.603", "move_off_the_site_ang": 0.0, "bader_charge_e": -0.4, "gap_on_a_mesh_that_misses_the_band_edges_eV": 2.0}}], "change_in_the_fault's_energy_for_each_percent_of_those_sites_mJ_per_m2": {"about": "It's an estimate for dilute guests spread at random, with no segregation. One part sums the energies on the 4 atomic planes of P nearest the fault, and is uncertain by about 0.2, from the reference alone. The other is from the fault's own stress, as each per cent changes the lattice by +0.143%, taken as alike along all axes.", "r2SCAN": -0.2, "its_parts": {"from_the_sites": -1.3, "from_the_lattice": 1.1}}, "relaxation_volume_at_the_reference_from_the_cell's_pressure_r2SCAN_ang3": 17.6, "clean_fault_r2SCAN": {"energy_mJ_per_m2": 45.1, "expansion_along_the_normal_ang": 0.031, "volume_for_each_site_ang3": 20.44}, "perfect_crystal_r2SCAN": {"space_group": "F-43m (216)", "unstrained_cell_to_which_the_indices_refer": {"a_ang": 5.466, "b_ang": 5.466, "c_ang": 5.466, "alpha": 90.0, "beta": 90.0, "gamma": 90.0}, "bulk_modulus_at_fixed_shape_and_sites_GPa": 91, "unstrained_gap_on_its_own_denser_mesh_eV": 1.9}, "structures_r2SCAN": {"about": "The atoms are those nearest the guest, in Å from it, with z along the fault's normal.", "cell_ang": [[11.596, -6.695, 0.0], [0.0, 13.39, 0.0], [0.0, 0.0, 25.28]], "at_a_height_of_-0.4_ang": ["Bi 0.000 0.000 0.000", "Ga 2.122 1.224 0.895", "Ga 0.001 -2.451 0.895", "Ga -2.122 1.226 0.896", "Ga 0.001 0.000 -2.613", "P -3.927 0.006 0.023", "P -1.958 -3.406 0.022", "P -1.968 3.399 0.023", "P 1.971 3.399 0.023", "P 3.929 0.006 0.023", "P 1.960 -3.406 0.022", "P 1.966 1.135 -3.216", "P 0.001 -2.269 -3.216", "P -1.965 1.135 -3.216", "Ga 0.002 0.000 3.956", "P 0.001 -2.271 3.247", "P -1.965 1.136 3.247", "P 1.968 1.136 3.247"], "at_the_reference": ["Bi 0.000 0.000 0.000", "Ga -2.123 -1.226 0.873", "Ga 0.000 2.452 0.873", "Ga 2.123 -1.226 0.873", "Ga 0.002 0.001 -2.606", "P 1.961 3.403 0.002", "P 3.927 -0.004 0.002", "P -1.967 -3.399 0.002", "P 1.967 -3.399 0.002", "P -3.927 -0.004 0.002", "P -1.959 3.403 0.002", "P -1.964 1.135 -3.213", "P 0.001 -2.269 -3.214", "P 1.967 1.135 -3.214", "P -1.967 -1.136 3.215", "P 0.001 2.272 3.215", "P 1.968 -1.136 3.215"]}, "run_times": ["r²SCAN relaxation of the perfect crystal, in VASP (2 atoms): 101 s on 16 vCPUs (AMD EPYC).", "r²SCAN relaxation of a fault, with single points of it and of the perfect crystal, in VASP (16 atoms): 379 s on 32 vCPUs (AMD EPYC).", "a search of a guest's sites and forms on the learned potential PET-MAD (192 atoms): 118 s on 16 vCPUs (AMD EPYC).", "r²SCAN runs of the wide cell without a guest, in VASP, 2 runs (192 atoms): 464 to 2,044 s each on 32 vCPUs (AMD EPYC).", "r²SCAN relaxation and single point of a guest at one site, in VASP, 6 runs (192 atoms): 1,212 to 2,814 s each on 32 vCPUs (AMD EPYC, Intel Xeon).", "HSE06 single points on r²SCAN's structures, in VASP, 3 runs (192 atoms): 1,799 to 2,054 s each on 32 vCPUs (AMD EPYC).", "PBEsol search for the perfect crystal's volume, in VASP (2 atoms): 11 s on 16 vCPUs (AMD EPYC).", "PBEsol single points on r²SCAN's structures, in VASP, 3 runs (192 atoms): 187 to 234 s each on 32 vCPUs (AMD EPYC)."]}